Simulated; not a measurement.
{"formula": "RbHIF7", "space_group": "P-1", "property": "effective masses", "method": {"name": "r²SCAN without spin–orbit coupling or phonons, as the bare bands' conductivity masses, averaged over each edge's carriers at 300 K", "program": "The DFT code and BoltzTraP2 26.3.1"}, "notes": ["A carrier's mass is the harmonic mean over directions.", "The distance to the next band is the least at one k-point, among the states within 0.1 eV of the edge.", "A density-of-states mass gives the effective density of states at 300 K, and can lie under the conductivity mass where a band isn't parabolic.", "Spin–orbit coupling on its heavy atoms can change the masses markedly.", "Values are capped at 50 mₑ. A heavier mass is only rough, and the interpolation's noise can make it far too light.", "Coordinates of k are in the reciprocal axes of the conventional cell.", "The remaining notes are on the crystal's structure and ground state.", "The gap of a halide in r²SCAN is typically 25 to 35% too narrow, by our tests.", "With spin–orbit coupling a gap in r²SCAN is usually too narrow, so it needn't be nearer the real one than the gap without."], "caution": "Some of these results are doubtful; see the notes after them.", "structure": {"cell": {"a": 5.12, "b": 7.986, "c": 8.152, "alpha": 110.05, "beta": 105.22, "gamma": 92.75}, "sites": [["Rb", "2i", 0.1573, 0.3304, 0.2337], ["H", "2i", 0.1906, 0.7081, 0.5563], ["I", "2i", 0.3086, 0.1502, 0.7447], ["F", "2i", 0.0498, 0.8382, 0.5275], ["F", "2i", 0.117, 0.3406, 0.8565], ["F", "2i", 0.2131, 0.0325, 0.8995], ["F", "2i", 0.2797, 0.611, 0.5902], ["F", "2i", 0.4001, 0.9936, 0.2865], ["F", "2i", 0.4239, 0.7247, 0.0319], ["F", "2i", 0.4972, 0.3181, 0.6775]], "relaxed_in": "r²SCAN", "starting_structure": "a guess, made by putting other elements into another crystal's structure, and relaxing or resizing it with learned potentials"}, "values": {"electron_mass_mₑ": 7.5, "electron_masses_by_direction_mₑ": {"at 10° from [1−1−1]": 5.2, "at 25° from [101]": 8.8, "at 12° from [110]": 11}, "electron_density_of_states_mass_mₑ": 7.2, "effective_density_of_conduction_states_at_300_K_per_cm3": 4.9e+20, "conduction_bottom_at": "zone-boundary point k = (0.5, 0, −0.5)", "distance_to_the_next_conduction_band_eV": 0.01, "hole_mass_mₑ": 25, "hole_masses_by_direction_mₑ": {"at 14° from the normal to the ab plane": 12, "at 14° from [1−10]": 35, "at 29° from a": "over 50"}, "hole_density_of_states_mass_mₑ": 17, "effective_density_of_valence_states_at_300_K_per_cm3": 1.8e+21, "valence_top_at": "Γ", "distance_to_the_next_valence_band_eV": 0.09}, "ground_state": {"method": "r²SCAN", "program": "dft", "energy_above_hull_meV_per_atom": 0, "magnetic_order": "none"}, "notes_on_the_results": {"notes": ["Holes, whose edge lies at Γ: 11.5 mₑ at 14° from the normal to the ab plane, 35.4 at 14° from [1−10] and 190 at 29° from a, with a harmonic mean of 24.9. Their density-of-states mass, with all bands and valleys, is 17.1 mₑ. At the edge's own wavevector, the next band lies 0.42 eV lower. Among the states within 0.1 eV of the edge, that vertical distance falls to about 0.09 eV."], "on_the_method": {"known_error": "We have no test on bands as narrow as its electrons' and holes', whose masses depend strongly on the functional, and whose real carriers often hop as small polarons."}}, "run_times": {"this_property": ["r²SCAN single point with band energies, 4 runs (20 atoms, 45 k-points): from 7 s (bands at 101 k-points) to 30 s (bands at 320 k-points) on 16 vCPUs, summing to 75 s.", "BoltzTraP2, band interpolation and Boltzmann transport (20 atoms, 7 bands, 364 irreducible k-points): 8 s on 4 vCPUs (AMD EPYC).", "Together these used 21 vCPU-minutes."]}}